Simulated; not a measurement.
{"formula": "La6Pt2Sn", "space_group": "Immm", "property": "plasma frequency and Fermi velocity", "method": {"name": "r²SCAN", "program": "The DFT code and BoltzTraP2 26.3.1", "known_error": "In our tests on 28 metals, its plasma frequencies missed the measured ones by 13% in the median and were mostly too high, most of all in the magnets Fe and FeSn, at 1.7 and 2.6 times the measured."}, "notes": ["BoltzTraP2 interpolated the bands from 1166 irreducible k-points. The sums over the Fermi surface are at 300 K, without spin–orbit coupling. The plasma frequency is Drude's, unscreened. All electrons are taken to have one mean free path λ, which isn't calculated. Correlations that make electrons heavier are left out."], "caution": "The crystal's structure or ground state is in some doubt; see the notes after the results.", "structure": {"cell": {"a": 9.626, "b": 10.706, "c": 11.034}, "sites": [["La", "8l", 0, 0.2983, 0.2233], ["La", "8m", 0.1947, 0, 0.1706], ["La", "8n", 0.2939, 0.322, 0], ["Pt", "4g", 0, 0.1485, 0], ["Pt", "4i", 0, 0, 0.3675], ["Sn", "2b", 0, 0.5, 0.5], ["Sn", "2d", 0.5, 0, 0.5]], "relaxed_in": "r²SCAN", "starting_structure": "a guess, made by putting other elements into a known structure and scaling its cell"}, "values": {"plasma_frequency_eV": 1.97, "rms_fermi_velocity_1e5_m_per_s": 2.27, "resistivity_times_mean_free_path_1e-16_ohm_m2": 31.3, "lowest_plasma_frequency_eV": 1.79, "highest_plasma_frequency_eV": 2.27, "resistivity_times_mean_free_path_along_best_axis_1e-16_ohm_m2": 25.2, "resistivity_times_mean_free_path_along_worst_axis_1e-16_ohm_m2": 36.0}, "ground_state": {"method": "r²SCAN", "program": "dft", "energy_above_hull_meV_per_atom": 85, "magnetic_order": "none"}, "notes_on_the_results": {"notes": ["The plasma frequency is 2.27 eV along a, 1.79 along c and 1.79 along b, with a root mean square of 1.97. On their own k-mesh, these sums have 0.90 states per eV and atom at the Fermi level.", "The resistivity times λ is 25.2 × 10⁻¹⁶ Ω m² along a, 35.1 along b and 36.0 along c, with a harmonic mean of 31.3.", "The remaining notes are on the crystal's structure and ground state.", "Started from a learned potential's guess instead, DFT relaxes the crystal into another form, with space group Immm and 31.70 Å³ per atom, which is 3 meV per atom lower."]}, "run_times": {"this_property": ["r²SCAN single point with band energies, 10 runs (18 atoms, 96 k-points): from 18 s (bands at 27 k-points) to 2.3 min (bands at 583 k-points) on 16 vCPUs, summing to 10 min.", "BoltzTraP2, band interpolation and Boltzmann transport, 5 runs (18 atoms): from 2 s (12 bands, 27 irreducible k-points) to 11 s (13 bands, 1,166 irreducible k-points) on 4 vCPUs (AMD EPYC), summing to 23 s.", "Together these used 2.8 vCPU-hours."]}}